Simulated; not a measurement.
{"formula": "Ti6Sn2S", "space_group": "P-62m", "property": "Bader charges", "method": {"name": "r²SCAN, with Bader's analysis of the density", "program": "our DFT code", "known_error": "In our tests on over 100 crystals, our DFT code's and VASP's mean charges of an element differed by 0.01 e in the median, and by about 0.3 e at most, in perchlorates, where our DFT code's match a calculation with all the electrons."}, "notes": ["Sites are numbered by element in the order of the structure's list, and are given only where an element's atoms differ by 0.05 e or more.", "A Bader charge is not an oxidation state: in a salt it's usually smaller, and in an alloy it also counts how the atoms share the space.", "Our own script averages the atoms' charges, and gives any maximum of the density on a bond between two like atoms of a non-metal or metalloid to those atoms.", "Electrons between the atoms, as in an electride, count as an atom's unless the density has a maximum there.", "The values leave out spin–orbit coupling."], "structure": {"cell": {"a": 7.236, "c": 3.411}, "sites": [["Ti", "3f", 0.2402, 0, 0], ["Ti", "3g", 0.6366, 0, 0.5], ["Sn", "2c", "1/3", "2/3", 0], ["S", "1b", 0, 0, 0.5]], "relaxed_in": "r²SCAN", "starting_structure": "a guess, made by putting other elements into another crystal's structure, and relaxing or resizing it with learned potentials"}, "values": {"mean_charges_e": {"Ti": 0.87, "Sn": -1.6, "S": -2.05}, "charges_of_unlike_sites_e": {"Ti1": 0.84, "Ti2": 0.91}, "mean_basin_volumes_Å3": {"Ti": 13.1, "Sn": 28.4, "S": 19.2}}, "ground_state": {"method": "r²SCAN", "program": "our DFT code", "energy_above_hull_meV_per_atom": 3, "magnetic_order": "none"}, "run_times": {"this_property": ["Our DFT code, r²SCAN single point with Bader charges (9 atoms, 735 k-points): 31 s on 4 vCPUs (AMD EPYC)."]}}